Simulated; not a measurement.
{"formula": "Ca3LaB24", "space_group": "Cmmm", "property": "Bader charges", "method": {"name": "r²SCAN, with Bader's analysis of the density", "program": "our DFT code", "known_error": "In our tests on over 100 crystals, our DFT code's and VASP's mean charges of an element differed by 0.01 e in the median, and by about 0.3 e at most, in perchlorates, where our DFT code's match a calculation with all the electrons."}, "notes": ["A Bader charge is not an oxidation state: in a salt it's usually smaller, and in an alloy it also counts how the atoms share the space.", "Our own script averages the atoms' charges, and gives any maximum of the density on a bond between two like atoms of a non-metal or metalloid to those atoms.", "Electrons between the atoms, as in an electride, count as an atom's unless the density has a maximum there."], "structure": {"cell": {"a": 8.277, "b": 11.699, "c": 5.856}, "sites": [["Ca", "2a", 0, 0, 0], ["Ca", "4j", 0, 0.2482, 0.5], ["La", "2b", 0.5, 0, 0], ["B", "4h", 0.1004, 0, 0.5], ["B", "4h", 0.3991, 0, 0.5], ["B", "8p", 0.1007, 0.2498, 0], ["B", "16r", 0.2496, 0.0748, 0.351], ["B", "16r", 0.2498, 0.1754, 0.1496]], "relaxed_in": "r²SCAN", "starting_structure": "a guess, made by putting other elements into another crystal's structure, and relaxing or resizing it with learned potentials"}, "values": {"mean_charges_e": {"Ca": 1.55, "La": 1.86, "B": -0.27}, "mean_basin_volumes_Å3": {"Ca": 13.1, "La": 19.5, "B": 9.4}}, "ground_state": {"method": "r²SCAN", "program": "our DFT code", "energy_above_hull_meV_per_atom": 0, "magnetic_order": "none"}, "run_times": {"this_property": ["Our DFT code, r²SCAN single point with Bader charges (28 atoms, 288 k-points): 21 s on 16 vCPUs (AMD EPYC)."]}}